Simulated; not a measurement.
{"formula": "ZrH2S", "space_group": "R3m", "property": "Bader charges", "method": {"name": "r²SCAN, with Bader's analysis of the density", "program": "our DFT code", "known_error": "In our tests on over 100 crystals, our DFT code's and VASP's mean charges of an element differed by 0.01 e in the median, and by about 0.3 e at most, in perchlorates, where our DFT code's match a calculation with all the electrons."}, "notes": ["Sites are numbered by element in the order of the structure's list, and are given only where an element's atoms differ by 0.05 e or more.", "A Bader charge is not an oxidation state: in a salt it's usually smaller, and in an alloy it also counts how the atoms share the space.", "Our own script averages the atoms' charges, and gives any maximum of the density on a bond between two like atoms of a non-metal or metalloid to those atoms."], "caution": "The crystal's structure or ground state is in some doubt; see the notes after the results.", "structure": {"cell": {"a": 3.459, "c": 13.136}, "sites": [["Zr", "3a", 0, 0, 0], ["H", "3a", 0, 0, 0.3092], ["H", "3a", 0, 0, 0.607], ["S", "3a", 0, 0, 0.7952]], "relaxed_in": "r²SCAN", "starting_structure": "a guess, made by putting other elements into another crystal's structure, and relaxing or resizing it with learned potentials"}, "values": {"mean_charges_e": {"Zr": 2.09, "H": -0.52, "S": -1.06}, "charges_of_unlike_sites_e": {"H1": -0.55, "H2": -0.48}, "mean_basin_volumes_Å3": {"Zr": 11.6, "H": 5.9, "S": 22.0}}, "ground_state": {"method": "r²SCAN", "program": "our DFT code", "energy_above_hull_meV_per_atom": 0, "magnetic_order": "none"}, "notes_on_the_results": {"notes": ["The remaining notes are on the crystal's structure and ground state.", "In r²SCAN, a gap as narrow as this crystal's is often half the real one, or less."]}, "run_times": {"this_property": ["Our DFT code, r²SCAN single point with Bader charges (4 atoms, 1,024 k-points): 7 s on 4 vCPUs (Intel Xeon)."]}}